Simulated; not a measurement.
{"material": "P4/mbm Nb₃B₂(100) on P6₃/mmc InGaO₃(10-10)", "family": "metals on semiconductors and insulators", "design": {"substrate": "InGaO3", "film": "Nb3B2", "fit": 1}, "method": "One abrupt interface between two stoichiometric slabs in vacuum, at 0 K, with the film strained to the substrate. Indices are on the axes of each space group's standard setting. Each crystal was relaxed beforehand in r²SCAN+rVV10 in VASP. The learned potential PET-MAD ranked its faces and endings, and with D3 chose the arrangement, and but for magnetic metals and some other magnets set the film's thinning and inner displacements and each slab's far face, which DFT holds as they are. r²SCAN+rVV10 in our DFT code (PAW, 480 eV, dipole correction) relaxed up to 6 Å on each side of the interface, and the same atoms of each slab alone, for up to three pairs of endings. The values are those of the pair with the highest work of separation less the cost of its two cuts, which is the potential's less what the bare slabs gain in DFT. Band edges are those of the unstrained bulk crystals in HSE06, plus any spin–orbit shift from r²SCAN in VASP, lined up by the atoms' potentials in each slab's middle, and followed to the interface along any field there.", "check_against_measurements": {"summary": "The barriers were compared with published measurements on 249 pairs, whatever face was measured and with a pair's two barriers related by its measured gap, and were 0.45 eV off for electrons and 0.53 for holes (root mean square), with the largest misses on wide gaps. Their differences between two substrates under one metal beat predicting none, though for electrons only narrowly without the gaps of over 5 eV, but those between two metals on one substrate didn't: they were 0.44 eV off against 0.38, though 70% of those measured at 0.2 eV or more had the right sign. The works were compared with those of 62 pairs, mostly from liquid drops on ceramics or glass and then raised by 28% (the median by which the solid metals' calculated surface energies exceed their liquids' measured surface tensions), and were 0.76 J/m² too high on average, most of all on nitrides, SiC and diamond, and their differences were worse than predicting none (1.04 against 0.54 J/m²). The dipole is unchecked. Where two metals' barriers were calculated to differ by 0.65 eV or more, the measured difference was typically a third of that, so a ranking of metals is the calculation's, and may not hold in real contacts. The 25 electron barriers that were calculated at 0.6 eV or less, with 1.5 eV or more for holes, were 0.5 eV too low on average. About a fifth of the library was added after this comparison: most of its magnets, ordered alloys and semimetals, every crystal of over 24 atoms, and those with Pr, Nd or a noble gas. Eleven electron barriers with those metals, seven of them Cr's, were then 0.77 eV off, or 0.43 without Cr on BN, which was 2.2 eV too low. Three more were stopped unfinished.", "properties": {"electron barrier": {"bar": "missed, with an error in a change of substrate of 0.63 eV, against a bar of 0.40 and 1.31 for predicting no change", "least_change_taken_as_resolved": "0.65 eV"}, "hole barrier": {"bar": "missed, with an error in a change of substrate of 0.80 eV, against a bar of 0.40 and 1.71 for predicting no change", "least_change_taken_as_resolved": "0.8 eV"}}, "failed": {"a barrier's change between two metals on one substrate": "an error of 0.44 eV, against a bar of 0.40 and 0.38 for predicting no change", "work of separation": "an error in a change of 1.04 J/m², against a bar of 0.45 and 0.54 for predicting no change"}}, "known_limit": "Against measurements of liquid metals on crystals with a gap, this method's works of separation did worse than predicting no change. They are those of ideal, clean faces, and can be many times the measured ones, above all on diamond, SiC and nitrides.", "warnings": ["Nothing tests how far the two crystals would react in time, or whether this interface could be grown. Other faces, endings or oxygen contents can give very different values."], "caution": "Some of these results are doubtful; see the notes after them.", "substrate": {"formula": "InGaO3", "space_group": "P6_3/mmc", "lattice_lengths_A": [3.322, 3.322, 12.027], "face": "(10-10)", "cells_in_the_ending": 1, "outer_planes_before_relaxing": "GaO₂, In₂O₂ at 1.0 Å, GaO₂ at 1.9 Å, GaO₂ at 2.9 Å", "on_the_relaxed_bare_face": "each element's outermost atom lies at a depth of 0.0 Å for O, 0.3 Å for Ga and 1.0 Å for In", "hse06_gap_eV": 3.3, "r2scan_rvv10_gap_without_spin_orbit_coupling_eV": 2.19, "spin_orbit_coupling_included": true, "bare_ionisation_energy_eV": 7.45, "bare_electron_affinity_eV": 4.15}, "film": {"formula": "Nb3B2", "space_group": "P4/mbm", "lattice_lengths_A": [6.195, 6.195, 3.289], "face": "(100)", "cells_in_the_ending": 1, "outer_planes_before_relaxing": "Nb, B at 0.5 Å, Nb at 1.1 Å, B at 1.8 Å", "on_the_relaxed_bare_face": "each element's outermost atom lies at a depth of 0.0 Å for Nb and 0.5 Å for B", "note": "The lattice lengths are the unstrained crystal's, and the bare levels the strained film's.", "bare_work_function_eV": 3.92}, "fit": "2 cells of Nb₃B₂(100) on 1 of InGaO₃(10-10), with [001] along [1-210], in 39.9 Å² and 110 atoms; the film is strained by +1.0% and −2.9% in the plane and +0.4% along its normal", "values": {"electron_barrier_eV": 0.12, "hole_barrier_eV": 3.18, "work_of_separation_J_per_m2": 2.76, "shortest_distance_across_A": 2.1, "interface_dipole_eV": -0.35}, "standard_errors": {"electron_barrier_eV": 0.2, "hole_barrier_eV": 0.2, "interface_dipole_eV": 0.2}, "definitions": {"electron_barrier_eV": "The substrate's conduction edge less the Fermi level.", "hole_barrier_eV": "The Fermi level less the substrate's valence edge.", "work_of_separation_J_per_m2": "The energy to part the interface into two relaxed slabs, with the film still strained.", "shortest_distance_across_A": "The shortest distance between an atom of the substrate and one of the film.", "interface_dipole_eV": "How far joining raises the film's levels against the substrate's, from where a common vacuum level puts them.", "standard_errors": "Rough allowances for tied endings, a field in a slab, charge in r²SCAN's bands or a semimetal's gap on the k-mesh. They aren't statistical, and leave out the method's own error."}, "search": ["the learned potential PET-MAD, with D3's dispersion, relaxed 30 placings of 3 pairs of endings, and has a work of separation of 2.99 J/m² for this one", "InGaO₃ ends, before relaxing and in one cell of its face, in GaO₂, In₂O₂ at 1.0 Å, GaO₂ at 1.9 Å, GaO₂ at 2.9 Å", "Nb₃B₂ ends, before relaxing and in one cell of its face, in Nb, B at 0.5 Å, Nb at 1.1 Å, B at 1.8 Å"], "other_endings": ["in the same DFT with Nb₃B₂ ending in B, Nb at 0.5 Å, Nb at 1.3 Å, B at 1.8 Å, which ranks 0.76 J/m² behind: electron barrier 0.23 eV, hole barrier 3.07 eV, dipole +0.11 eV and work of separation 2.39 J/m², with a bare work function of 4.49 eV for Nb₃B₂ and B–O nearest across (its joined cell's furthest atom, of O, moved 2.23 Å; less sure, for charge in r²SCAN's own bands, a rearranged joined cell and the start of a reaction or of mixing)", "in the same DFT with Nb₃B₂ ending in Nb, B at 0.7 Å, Nb at 1.1 Å, Nb at 2.0 Å, which ranks 0.85 J/m² behind: electron barrier 0.36 eV, hole barrier 2.93 eV, dipole −1.08 eV and work of separation 2.31 J/m², with a bare work function of 3.43 eV for Nb₃B₂ and Nb–O nearest across (its joined cell's furthest atom, of O, moved 0.77 Å; less sure, for charge in r²SCAN's own bands)"], "bonding": "shortest distance across 2.10 Å (B–Ga, the film's atom first); contacts within 1.17 times their covalent radii and 0.7 Å of both atoms' shortest: B–Ga 2.5 per nm² at 2.10 Å, Nb–O 15.0 per nm² at 2.14–2.47 Å, Nb–Ga 5.0 per nm² at 2.71 Å", "structure": {"cell_A": [[3.322, 0.0, 0.0], [0.0, 12.027, 0.0], [0.0, 0.0, 44.8]], "symbols": "Ga O O In In O O Ga O O Ga O O In In O O Ga O O Ga O O In In O O Ga O O Ga O O In In O O Ga O O Ga O O In In O O Ga O O Ga O O In In O O Ga O O Ga O O In In O O Ga O O Nb B Nb B Nb Nb B Nb B Nb Nb B Nb B Nb Nb B Nb B Nb Nb B Nb B Nb Nb B Nb B Nb Nb B Nb B Nb Nb B Nb B Nb", "substrate_atoms": 70, "positions_from_the_learned_potential_A": [[1.66, 3.0, 6.86], [1.66, 1.18, 6.51], [1.67, 4.82, 6.51], [0.0, 0.19, 7.55], [0.0, 5.81, 7.55], [3.32, 9.02, 7.64], [0.0, 3.01, 7.74], [1.66, 9.02, 8.4], [1.66, 11.14, 8.38], [1.66, 6.9, 8.37], [0.0, 3.01, 9.63], [0.0, 1.07, 9.55], [0.0, 4.95, 9.55], [1.66, 11.98, 10.42], [1.66, 6.06, 10.42], [1.66, 9.02, 10.37], [1.66, 3.01, 10.49], [3.32, 9.02, 11.35], [0.0, 10.97, 11.38], [0.0, 7.07, 11.38], [1.66, 3.01, 12.35], [1.66, 1.05, 12.35], [1.66, 4.96, 12.35], [0.0, 0.0, 13.31], [0.0, 6.01, 13.31], [0.0, 9.02, 13.31], [0.0, 3.01, 13.31], [1.66, 9.02, 14.27], [1.66, 10.98, 14.27], [1.66, 7.07, 14.27], [0.0, 3.01, 15.23], [0.0, 1.05, 15.23], [0.0, 4.96, 15.23], [1.66, 0.0, 16.19], [1.66, 6.01, 16.19], [1.66, 9.02, 16.19], [1.66, 3.01, 16.19], [3.32, 9.02, 17.15], [3.32, 10.98, 17.15], [3.32, 7.07, 17.15], [1.66, 3.01, 18.1], [1.66, 1.05, 18.1], [1.66, 4.96, 18.1], [0.0, 0.0, 19.06], [0.0, 6.01, 19.06], [0.0, 9.02, 19.06], [0.0, 3.01, 19.06], [1.66, 9.02, 20.02], [1.66, 10.98, 20.02], [1.66, 7.07, 20.02], [3.32, 3.04, 20.95], [3.32, 1.05, 20.99], [3.32, 5.02, 21.03], [1.66, 11.98, 21.88], [1.66, 6.07, 21.98], [1.66, 8.99, 21.96], [1.66, 3.1, 21.89], [3.32, 8.98, 22.89], [3.32, 10.99, 22.96], [3.32, 7.02, 23.09], [1.66, 3.03, 23.79], [1.66, 1.15, 23.65], [1.66, 4.91, 23.92], [3.32, 0.36, 24.71], [3.32, 5.68, 25.06], [0.0, 9.13, 24.83], [3.32, 2.87, 24.85], [1.66, 9.57, 25.63], [1.66, 11.39, 25.63], [1.66, 7.16, 25.95], [0.0, 5.11, 38.29], [1.66, 0.57, 37.79], [1.66, 3.0, 37.49], [1.66, 5.3, 36.61], [3.32, 1.07, 36.19], [0.0, 4.08, 35.35], [1.66, 2.38, 34.89], [1.66, 6.01, 34.23], [1.66, 3.65, 33.59], [0.0, 1.93, 33.14], [0.0, 4.94, 32.25], [1.66, 0.65, 31.76], [1.66, 2.99, 31.15], [1.66, 5.39, 30.51], [3.32, 1.07, 29.97], [0.0, 4.1, 29.26], [1.66, 2.3, 28.7], [1.66, 5.96, 27.81], [1.66, 3.68, 27.71], [0.0, 2.43, 26.91], [0.0, 11.13, 38.29], [1.66, 6.58, 37.79], [1.66, 9.01, 37.49], [1.66, 11.32, 36.61], [3.32, 7.09, 36.19], [0.0, 10.1, 35.35], [1.66, 8.39, 34.89], [1.66, 12.02, 34.23], [1.66, 9.67, 33.59], [0.0, 7.95, 33.14], [0.0, 10.96, 32.25], [1.66, 6.66, 31.8], [1.66, 9.03, 31.16], [1.66, 11.4, 30.49], [3.32, 7.08, 30.06], [3.32, 10.14, 29.18], [1.66, 8.3, 28.82], [1.66, 0.09, 27.62], [1.66, 9.59, 27.71], [3.32, 8.04, 27.1]], "relaxed_positions_A": [[1.66, 3.0, 6.86], [1.66, 1.18, 6.51], [1.67, 4.82, 6.51], [0.0, 0.19, 7.55], [0.0, 5.81, 7.55], [3.32, 9.02, 7.64], [0.0, 3.01, 7.74], [1.66, 9.02, 8.4], [1.66, 11.14, 8.38], [1.66, 6.9, 8.37], [0.0, 3.01, 9.63], [0.0, 1.07, 9.55], [0.0, 4.95, 9.55], [1.66, 11.98, 10.42], [1.66, 6.06, 10.42], [1.66, 9.02, 10.37], [1.66, 3.01, 10.49], [3.32, 9.02, 11.35], [0.0, 10.97, 11.38], [0.0, 7.07, 11.38], [1.66, 3.01, 12.35], [1.66, 1.05, 12.35], [1.66, 4.96, 12.35], [0.0, 0.0, 13.31], [0.0, 6.01, 13.31], [0.0, 9.02, 13.31], [0.0, 3.01, 13.31], [1.66, 9.02, 14.27], [1.66, 10.98, 14.27], [1.66, 7.07, 14.27], [0.0, 3.01, 15.23], [0.0, 1.05, 15.23], [0.0, 4.96, 15.23], [1.66, 0.0, 16.19], [1.66, 6.01, 16.19], [1.66, 9.02, 16.19], [1.66, 3.01, 16.19], [3.32, 9.02, 17.15], [3.32, 10.98, 17.15], [3.32, 7.07, 17.15], [1.66, 3.01, 18.1], [1.66, 1.05, 18.1], [1.66, 4.96, 18.1], [0.0, 0.0, 19.06], [0.0, 6.01, 19.06], [0.0, 9.02, 19.06], [0.0, 3.01, 19.06], [1.66, 9.02, 20.02], [1.66, 10.98, 20.02], [1.66, 7.07, 20.02], [3.32, 3.04, 20.96], [3.32, 1.05, 20.98], [3.32, 5.0, 21.02], [1.66, 11.95, 21.9], [1.66, 6.07, 22.02], [1.66, 9.09, 21.93], [1.66, 3.09, 21.89], [3.32, 8.98, 22.87], [3.32, 10.99, 22.98], [3.32, 7.09, 22.93], [1.66, 3.02, 23.78], [1.66, 1.14, 23.66], [1.66, 4.9, 23.97], [3.32, 0.36, 24.73], [3.32, 5.32, 25.32], [-0.0, 9.09, 24.85], [3.32, 2.87, 24.85], [1.66, 9.59, 25.61], [1.66, 11.41, 25.65], [1.66, 7.16, 26.05], [-0.0, 5.08, 38.33], [1.66, 0.54, 37.83], [1.66, 2.97, 37.53], [1.66, 5.27, 36.65], [3.32, 1.04, 36.23], [0.0, 4.05, 35.39], [1.66, 2.35, 34.93], [1.66, 5.98, 34.27], [1.66, 3.62, 33.63], [0.0, 1.9, 33.18], [-0.0, 4.92, 32.28], [1.66, 0.61, 31.79], [1.66, 2.97, 31.2], [1.66, 5.37, 30.52], [3.32, 1.03, 30.02], [0.0, 4.07, 29.3], [1.66, 2.26, 28.76], [1.66, 5.93, 27.84], [1.66, 3.65, 27.74], [-0.0, 2.39, 26.98], [-0.0, 11.1, 38.33], [1.66, 6.55, 37.83], [1.66, 8.98, 37.53], [1.66, 11.29, 36.65], [3.32, 7.06, 36.23], [0.0, 10.07, 35.39], [1.66, 8.36, 34.93], [1.66, 11.99, 34.27], [1.66, 9.64, 33.63], [0.0, 7.92, 33.18], [-0.0, 10.93, 32.28], [1.66, 6.63, 31.81], [1.66, 9.0, 31.18], [1.66, 11.38, 30.49], [3.32, 7.02, 30.07], [3.32, 10.12, 29.2], [1.66, 8.27, 28.82], [1.66, 0.05, 27.74], [1.66, 9.57, 27.72], [3.32, 8.03, 27.08]], "largest_force_eV_per_A": 0.077}, "notes_on_the_results": {"warnings": ["The Fermi level has reached r²SCAN's own conduction band, whose carriers hold it back, so the barriers are less sure. The edges are read just behind the relaxed atoms.", "The crystals have begun to react or mix, and the values include that. These atoms have lost at least half of their shortest bonds to their own crystal, and are bonded to the other: 1 O of InGaO₃ (from In to Nb)."]}, "run_times": ["structure search with the learned potential PET-MAD and D3 (110 atoms): 368 s on 16 vCPUs (AMD EPYC).", "r²SCAN+rVV10 potentials and edges of a bulk crystal in our DFT code (10 atoms): 6 s on 16 vCPUs (AMD EPYC).", "HSE06 band edges of a bulk crystal in our DFT code (10 atoms): 8 s on 16 vCPUs (AMD EPYC).", "r²SCAN+rVV10 relaxation of a slab in our DFT code, 7 runs (40 to 110 atoms): 34 to 487 s each on 16 vCPUs (AMD EPYC).", "r²SCAN+rVV10 single point of a slab in our DFT code, 7 runs (40 to 110 atoms): 36 to 292 s each on 16 vCPUs (AMD EPYC, Intel Xeon)."]}